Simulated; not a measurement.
{"film": "amorphous InGaZnO₄", "defect": "one added O", "series": "Added O atoms in amorphous InGaZnO₄, from site to site", "method": "Plane-wave PAW DFT in our DFT code, at the one k-point (¼, ¼, ¼) and at the film's own fixed lattice. r²SCAN found the structures, with the middle of a smooth cutoff at 330 eV in the searches and then at 540 eV. HSE06, DD-PBE0 and HISS are single points at those structures, at 510 eV. DD-PBE0 has 1/ε∞ = 0.276 of exact exchange, by the film's calculated ε∞, and HISS is a double range-separated hybrid. An even number of electrons was relaxed without spin, and then tested for a lower magnetic state in r²SCAN, but in the hybrids only at a peroxide's saddles with a narrow gap. \"HSE06, relaxed\" is no single point, but has each structure converged again in HSE06. At each charge DFT relaxed starting structures about the site. Where a first round of those gave a form of the wanted sort, with an even number of electrons, a learned potential proposed more. The lowest form of that sort was taken, which needn't be the lowest in the cell. Where hops were searched, it then settled, step by step, into any lower minimum that it reaches with its charge kept, either over less than 0.2 eV or, if that minimum is no hop away, by a way no higher than its lowest hop. The film wasn't annealed about it. At −2 the added O is an oxide ion like the rest, and is taken to be the one that is left over when all O are matched to the perfect film's sites by the least movement. At 0 two O are bonded, as a peroxide. The first starts lay within about 3.5 Å of the chosen O, and were followed wherever they relaxed to. The charge −1, which has one hole within 4.2 Å of the added O, was searched from their forms. A single hole counts as trapped if two atoms have at least 0.45 of its spin in r²SCAN, by Hirshfeld's moments. r²SCAN tends to spread a hole, and to distort the film too little about it. It may find none where a hybrid would, and the hybrids' single points may bind one too weakly. That, or a missed form, would make the correlation energy U too low. So a hole was also relaxed in HSE06 directly, with the metals pushed back from one O near the defect, and the spin set there. It began from r²SCAN's lowest minimum, or from the form with no hole, and r²SCAN's starts may include its result. In \"HSE06, relaxed\", levels and comparisons between sites take the lower of the two forms, unless that hole went over 4.2 Å away. Where it's over 0.1 eV the lower, those comparisons leave out the other methods' values that involve this charge, as a film's means always do. They leave out those values in every method where HSE06's hole didn't stay at the defect, and r²SCAN's lies over 0.2 eV above one that spread or went elsewhere. A hop moves the defect by over 1.5 Å, or changes which anions are bonded to each other. It keeps its charge all the way, and in r²SCAN has a barrier back of at least 0.15 eV. Ways on which the charge leaves for a band weren't aimed at, and don't count. An oxide ion often moves by pushing on the next, so any O within 3 Å of it may make that move. But where the spare's own place moves no more than 1.5 Å, it's called a rearrangement, and isn't ranked among the ion's hops. A peroxide's paths were searched without spin, so a lower one on which its two holes part would be missed. A hop's barrier is r²SCAN's highest saddle over the start, with no zero-point energy or correction for images. Where it has several, those within 0.1 eV of that one were tested too, and some lower ones, as where its prefactor is large. So was every saddle at which a peroxide's bond is over 1.6 Å long, or shared with a third O, as the hybrids raise those. Its rate adds the waiting time over any of them that lengthens the wait by a quarter or more in some method. An untested one may still be the slowest. A rate is along that one way, and counts no time in any minimum but the start. A hop's end may fall further. A single hop may be undone, so these aren't the activation energies of diffusion. Climbing-image nudged elastic bands (NEBs) ran towards the likeliest neighbouring minima. A saddle was sought at each hump, and any that converged was relaxed down both sides, until saddles, or NEBs with no hump, joined the two ends, or a few rounds had run. The lowest hops found are given, with each sort of end in turn. Rates are from harmonic transition-state theory with quantum modes and no thermal expansion, times Skodje and Truhlar's tunnelling factor for a parabolic barrier. A prefactor is one saddle's rate divided by exp(−barrier/kT), so it includes the zero-point energy, which the barrier leaves out. Every method's rate has r²SCAN's prefactor, in which any other mode within 15 cm⁻¹ of zero counts as 15. The modes are the whole cell's, at the lower cutoff. Structures and charges are r²SCAN's. A way that was still unjoined after a few rounds of NEBs was dropped, unless those put it under every joined hop, in which case more were run. In, Ga and Zn count as bonded to O, F or N within 2.65, 2.35 and 2.5 Å, and to Cl within 0.35 more. Two anions are bonded within 2.1 Å, or 2.3 with Cl. A metal's count of O leaves out an added O₂. Its bond to O is broken or made if it passes that length by 0.15 Å on both sides.", "film's_making": "The film is modelled by 8 cubic, periodic and stoichiometric cells of 168 atoms, with no surface and no hydrogen of their own. A learned potential cooled each from a melt, at 10 K/ps from 1,900 to 700 K, at no pressure. r²SCAN relaxed the cells to zero pressure, though a cube keeps a shear stress of about 1 GPa, and aged them: it put a vacancy (neutral, and +2) or a proton at each O, or a hydride beside each metal atom, relaxed, undid that and relaxed again, and kept any form that was over 0.04 eV lower with no O–O or metal–metal bond. A wider search can still find lower ones. A sputtered or ALD film isn't made so, and its structure may differ.", "known_errors": "At 14 sites of seven such defects in two compositions, r²SCAN's search was repeated with about twice the starts and paths. Two, of F and Cl in an O's place, found lower starts and hadn't ended. Of the others' 14 lowest barriers, eight stayed within 0.05 eV, and six fell, by 3 to 23%, so a lower hop is often missed. Converged again in cells four times as large, in r²SCAN at the lower cutoff, 13 barriers moved by 0.06 eV (root mean square; 4% of their mean), and one of them by about 20%. Another, which moves 26 atoms, didn't converge there. At the same structures, 94 r²SCAN barriers, none of them O₂'s, differed in VASP by 0.05 eV (root mean square; 4% of their mean), and the oxide ion's by 9%. Against the RPA at the same structures, 131 barriers of F, Cl, N₂ and the oxide ion differed by 8% in r²SCAN, 4% in HSE06, 5% in DD-PBE0 and 14% in HISS (root mean squares, over their mean of 1.3 eV). But 31 of a peroxide were on average 5% under the RPA's in r²SCAN, and 28% over it in HSE06, 33% in DD-PBE0 and 55% in HISS. These defects' prefactors weren't tested, and nor was the harmonic approximation.", "lab_check": "We know of no measured barrier or rate that is surely this defect's, so these values are unchecked.", "cell": {"atoms": "In24 Ga24 Zn24 O96", "side_Å": 12.75, "film's_density_g/cm³": 5.84}, "site": "cell 6, site 73, an O that was chosen at random, apart from its cell's others", "charges": [{"charge": "−2", "start": {"it_is": "an oxide ion", "its_anions": [{"atom": "O", "its_metals_(and_how_many_O_each_has)": "Zn at 1.91 Å (5 O), Zn at 1.95 Å (4 O), In at 2.12 Å (6 O)", "Bader_charge_e": -1.27}]}, "other_charges'_lowest_forms,_with_electrons_at_the_conduction_edge": {"0": {"away_Å": 5.4, "over_this_start,_with_that_move_but_no_barrier_eV": {"r²SCAN": 1.24, "HSE06": 1.57, "DD-PBE0": 2.42, "HISS": 2.64, "HSE06, relaxed": 1.6}}, "−1": {"away_Å": 1.2, "over_this_start,_with_that_move_but_no_barrier_eV": {"r²SCAN": 0.68, "HSE06": 1.13, "DD-PBE0": 1.57, "HISS": 1.83, "HSE06, relaxed": 1.14}}}, "search": "43 relaxations at neighbouring places, 25 NEBs and 27 saddles, some of which may be the same", "hops": [{"hop": "the spare oxide ion moves on", "the_spare's_place_moves,_whichever_O_takes_it,_by_Å": 3.82, "saddles_on_the_way": 4, "film's_change": {"furthest_move": "O by 1.50 Å", "move_over_0.5_Å": "8 O and 4 Zn", "bonds_broken": "1 In–O, 1 Ga–O and 6 Zn–O", "bonds_made": "2 In–O, 1 Ga–O and 7 Zn–O"}, "saddle": {"its_unstable_mode_moves_most": "O", "moving_O's_metals": "Zn at 1.94 Å (5 O), In at 2.11 Å (7 O), In at 2.52 Å (7 O)", "atoms_within_3.5_Å_of_the_moving_O_xyz": "O 0.00 0.00 0.00; Zn -0.56 1.78 -0.54; In 1.64 0.08 1.33; In 0.90 -2.23 -0.73; O 2.50 -0.22 -0.85; O -2.38 1.09 0.49; O -1.23 -2.09 -1.28; Zn -1.11 1.47 2.05; O -0.13 -0.06 2.80; O 0.90 -2.30 1.44; In -2.72 -0.83 -0.28; Ga -0.58 -1.83 2.40; Ga -0.87 -1.14 -2.82; O 1.05 2.88 -1.01; O -2.23 -1.94 1.55; O 2.36 2.06 1.25; O 0.06 0.41 -3.45; O -0.80 3.17 1.20", "imaginary_wavenumber_cm⁻¹": 53}, "end": {"it_is": "an oxide ion", "its_anions": [{"atom": "O", "its_metals_(and_how_many_O_each_has)": "Ga at 1.86 Å (5 O), Zn at 2.03 Å (5 O), In at 2.26 Å (7 O), In at 2.26 Å (6 O)", "Bader_charge_e": -1.3}]}, "end_over_the_start_eV": {"r²SCAN": 0.55, "HSE06": 0.64, "DD-PBE0": 0.66, "HISS": 0.82, "HSE06, relaxed": 0.63}, "barrier_eV": {"r²SCAN": 0.71, "HSE06": 0.8, "DD-PBE0": 0.83, "HISS": 1.0, "HSE06, relaxed": 0.8}, "barrier's_range_across_methods": {"eV": 0.29, "percent_of_their_mean": 35}, "zero-point_change_eV": -0.07, "rates": {"100 °C": {"prefactor_THz": 140.0, "log10_of_the_rate_per_second": {"r²SCAN": 4.6, "HSE06": 3.3, "DD-PBE0": 2.9, "HISS": 0.6, "HSE06, relaxed": 3.4}, "range_in_decades": 3.9}, "250 °C": {"prefactor_THz": 100.0, "log10_of_the_rate_per_second": {"r²SCAN": 7.2, "HSE06": 6.3, "DD-PBE0": 6.0, "HISS": 4.4, "HSE06, relaxed": 6.3}, "range_in_decades": 2.8}, "400 °C": {"prefactor_THz": 92.0, "log10_of_the_rate_per_second": {"r²SCAN": 8.7, "HSE06": 8.0, "DD-PBE0": 7.7, "HISS": 6.5, "HSE06, relaxed": 8.0}, "range_in_decades": 2.2}}}, {"hop": "the spare oxide ion moves on", "the_spare's_place_moves,_whichever_O_takes_it,_by_Å": 3.1, "saddles_on_the_way": 3, "film's_change": {"furthest_move": "O by 3.10 Å", "move_over_0.5_Å": "11 O and 1 Zn", "bonds_broken": "1 In–O and 6 Zn–O", "bonds_made": "3 In–O and 7 Zn–O"}, "saddle": {"its_unstable_mode_moves_most": "O", "moving_O's_metals": "Zn at 1.84 Å (4 O), Zn at 1.99 Å (5 O), In at 2.18 Å (7 O)", "atoms_within_3.5_Å_of_the_moving_O_xyz": "O 0.00 0.00 0.00; Zn -1.55 -0.94 0.31; Zn 0.17 1.77 -0.89; In 1.77 0.31 1.24; O 2.52 -0.62 -0.62; Zn -1.34 -0.02 -2.32; In 1.32 -2.33 -0.35; O -0.58 -2.57 0.90; O 0.41 -0.24 2.82; O 0.54 0.71 -2.73; O 1.86 2.22 0.01; O -1.57 1.81 -1.68; O -2.57 -1.30 -1.38; O 1.86 -2.06 1.72; Ga 0.21 -2.05 2.68; Zn -0.62 1.25 3.17", "imaginary_wavenumber_cm⁻¹": 75}, "end": {"it_is": "an oxide ion", "its_anions": [{"atom": "O", "its_metals_(and_how_many_O_each_has)": "Zn at 1.87 Å (4 O), Zn at 1.98 Å (5 O), Zn at 2.11 Å (5 O), In at 2.23 Å (6 O)", "Bader_charge_e": -1.29}]}, "end_over_the_start_eV": {"r²SCAN": 0.48, "HSE06": 0.52, "DD-PBE0": 0.54, "HISS": 0.62, "HSE06, relaxed": 0.51}, "barrier_eV": {"r²SCAN": 0.84, "HSE06": 0.9, "DD-PBE0": 0.93, "HISS": 1.03, "HSE06, relaxed": 0.9}, "barrier's_range_across_methods": {"eV": 0.2, "percent_of_their_mean": 22}, "zero-point_change_eV": -0.03, "rates": {"100 °C": {"prefactor_THz": 7.9, "log10_of_the_rate_per_second": {"r²SCAN": 1.6, "HSE06": 0.7, "DD-PBE0": 0.3, "HISS": -1.1, "HSE06, relaxed": 0.7}, "range_in_decades": 2.7}, "250 °C": {"prefactor_THz": 6.9, "log10_of_the_rate_per_second": {"r²SCAN": 4.8, "HSE06": 4.2, "DD-PBE0": 3.9, "HISS": 2.9, "HSE06, relaxed": 4.2}, "range_in_decades": 1.9}, "400 °C": {"prefactor_THz": 6.4, "log10_of_the_rate_per_second": {"r²SCAN": 6.5, "HSE06": 6.1, "DD-PBE0": 5.8, "HISS": 5.1, "HSE06, relaxed": 6.1}, "range_in_decades": 1.5}}}], "barriers_of_the_other_hops_that_were_found,_in_r²SCAN_at_the_lower_cutoff_eV": [1.2, 1.22, 1.28, 1.35], "notes": ["While its hops were searched, it settled 0.07 eV under the first search's lowest form, in r²SCAN, and they start from there.", "In r²SCAN, another charge's lowest form lies under the top of every hop that was found, so it may sooner change its charge. Doing so in place may take more."]}, {"charge": "0", "start": {"it_is": "a peroxide ion", "bonds": ["O–O at 1.498 Å"], "its_anions": [{"atom": "O", "its_metals_(and_how_many_O_each_has)": "Ga at 2.05 Å (5 O)", "Bader_charge_e": -0.68}, {"atom": "O", "its_metals_(and_how_many_O_each_has)": "In at 2.15 Å (6 O), In at 2.21 Å (6 O), In at 2.65 Å (6 O)", "Bader_charge_e": -0.75}]}, "other_charges'_lowest_forms,_with_electrons_at_the_conduction_edge": {"−1": {"away_Å": 5.6, "over_this_start,_with_that_move_but_no_barrier_eV": {"r²SCAN": -0.55, "HSE06": -0.44, "DD-PBE0": -0.85, "HISS": -0.81, "HSE06, relaxed": -0.46}}, "−2": {"away_Å": 5.4, "over_this_start,_with_that_move_but_no_barrier_eV": {"r²SCAN": -1.24, "HSE06": -1.57, "DD-PBE0": -2.42, "HISS": -2.64, "HSE06, relaxed": -1.6}}}, "search": "36 relaxations at neighbouring places, 14 NEBs and 18 saddles, some of which may be the same", "hops": [{"hop": "the O–O bond passes to another pair of O", "saddles_on_the_way": 1, "film's_change": {"furthest_move": "O by 1.83 Å", "move_over_0.5_Å": "1 O and 1 Ga", "bonds_broken": "1 Ga–O"}, "saddle": {"its_unstable_mode_moves_most": "O", "bonds": ["O–O at 1.844 Å"], "its_anions": [{"atom": "O", "its_metals_(and_how_many_O_each_has)": "Ga at 1.86 Å (5 O), Ga at 2.03 Å (5 O), Zn at 2.22 Å (5 O)", "Bader_charge_e": -0.98}, {"atom": "O", "its_metals_(and_how_many_O_each_has)": "Ga at 1.94 Å (5 O), Ga at 2.24 Å (5 O)", "Bader_charge_e": -0.68}], "moving_O's_metals": "Ga at 1.94 Å (5 O), Ga at 2.24 Å (5 O)", "atoms_within_3.5_Å_of_the_moving_O_xyz": "O 0.00 0.00 0.00; O -1.84 -0.08 -0.13; Ga -0.83 -1.48 0.94; O 2.17 0.04 -0.04; Ga -1.27 0.90 -1.60; O 0.24 0.64 -2.66; O 0.68 -2.64 0.97; In 2.12 -0.35 -2.09; O -1.19 -0.94 2.65; O -0.84 2.71 -1.35; Ga -0.11 3.15 0.46; O 0.38 2.48 2.19; O 1.67 -0.32 2.89; In 2.74 -1.65 1.16", "imaginary_wavenumber_cm⁻¹": 254}, "end": {"it_is": "a peroxide ion", "bonds": ["O–O at 1.513 Å"], "its_anions": [{"atom": "O", "its_metals_(and_how_many_O_each_has)": "Ga at 1.88 Å (5 O), Zn at 2.13 Å (5 O)", "Bader_charge_e": -0.71}, {"atom": "O", "its_metals_(and_how_many_O_each_has)": "Ga at 1.85 Å (4 O), Ga at 2.33 Å (5 O)", "Bader_charge_e": -0.71}]}, "end_over_the_start_eV": {"r²SCAN": 0.08, "HSE06": 0.04, "DD-PBE0": 0.02, "HISS": -0.04, "HSE06, relaxed": 0.04}, "barrier_eV": {"r²SCAN": 0.84, "HSE06": 1.18, "DD-PBE0": 1.23, "HISS": 1.44, "HSE06, relaxed": 1.2}, "barrier's_range_across_methods": {"eV": 0.61, "percent_of_their_mean": 51}, "zero-point_change_eV": -0.05, "rates": {"100 °C": {"prefactor_THz": 50.0, "log10_of_the_rate_per_second": {"r²SCAN": 2.4, "HSE06": -2.3, "DD-PBE0": -2.9, "HISS": -5.8, "HSE06, relaxed": -2.5}, "range_in_decades": 8.2}, "250 °C": {"prefactor_THz": 40.0, "log10_of_the_rate_per_second": {"r²SCAN": 5.5, "HSE06": 2.2, "DD-PBE0": 1.7, "HISS": -0.3, "HSE06, relaxed": 2.1}, "range_in_decades": 5.8}, "400 °C": {"prefactor_THz": 36.0, "log10_of_the_rate_per_second": {"r²SCAN": 7.3, "HSE06": 4.7, "DD-PBE0": 4.3, "HISS": 2.8, "HSE06, relaxed": 4.6}, "range_in_decades": 4.5}}}], "barriers_of_the_other_hops_that_were_found,_in_r²SCAN_at_the_lower_cutoff_eV": [1.22, 1.25, 1.28, 1.61, 1.63, 1.66, 2.28], "notes": ["In r²SCAN, HSE06, DD-PBE0, HISS and relaxed HSE06, another charge's lowest form lies under the top of every hop that was found, so it may sooner change its charge in a film that has free electrons. Doing so in place may take more."]}], "note_on_the_runs": "A run of rough relaxations has up to four, with the time of all and the steps of the longest.", "run_times": ["rough r²SCAN relaxations of a search, in our DFT code, 21 runs (169 atoms): 272 to 3,253 s each on 4 vCPUs (AMD EPYC, Intel Xeon).", "rough r²SCAN bands, with their saddles and descents, in our DFT code, 39 runs (169 atoms): 361 to 5,402 s each on 4 vCPUs (AMD EPYC, Intel Xeon).", "r²SCAN saddle search and single point, in our DFT code, 3 runs (169 atoms): 269 to 688 s each on 8 vCPUs (Intel Xeon).", "single points in HSE06, DD-PBE0, HISS, with the search for lower states, in our DFT code, 6 runs (169 atoms): 42 to 64 s each on one H100.", "HSE06 saddle search and single point, in our DFT code, 3 runs (169 atoms): 27 to 59 s each on one H100.", "r²SCAN relaxation and single point, in our DFT code, 3 runs (169 atoms): 170 to 230 s each on 8 vCPUs (AMD EPYC).", "HSE06 relaxation and single point, in our DFT code, 3 runs (169 atoms): 22 to 40 s each on one H100.", "the whole cell's rough r²SCAN force constants, by finite differences, in our DFT code, 5 runs (169 atoms): 180 to 249 s each on one H100."]}